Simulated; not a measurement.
{"formula": "Ra2AcAg5S6", "space_group": "C2/m", "property": "orbital make-up of the electronic states", "method": {"name": "r²SCAN+rVV10, with Löwdin's projections of the states", "program": "our DFT code", "known_error": "In our tests on 61 crystals, our DFT code and VASP agreed within 0.05 eV on a centre and 1 point on a share nine times in ten, but another choice of orbitals often changes a share by 10 to 60% of itself, and typically moves a centre by 0.1 eV, or by 0.3 for an early metal's d and 0.7 for a metal's p."}, "notes": ["Our DFT code projects the states on free atoms' orbitals, made orthogonal by Löwdin's method, and our own script averages over energy, so counts and shares are approximate.", "A shell's centre is the mean energy of the middle 80% of its filled states, over all its element's atoms, and its marks are the means around their 10% and 90% points. Its count includes its share of the bonds, so a formally empty shell has one too.", "Energies are from the valence-band top, and states are counted down to −12 eV, or −17 for Ac 6d and S 3p. A shell may have gaps between its marks, so its centre is a mean and needn't be a level. Weight in a distant band can pull a mark far out, and the centre too.", "The shares of the highest filled and the lowest empty state are means over any states that are degenerate with them. Those within 0.3 eV can differ, since a flatter band nearby can outweigh that state.", "The rest of the states lies in shells that aren't named, such as most elements' outer s, or in no orbital, as between the atoms. At the lowest empty state it is so large that the named shells are a poor description. Most metals' empty p shells aren't projected on, so their neighbours' counts and shares take in part of that weight.", "The empty d shell of Ra is projected on for the shares, and not for the counts.", "The d shells of Ra and Ac are wide enough to take in part of the neighbours' states, so their weight in the filled states can be too high.", "The f shell of Ac is empty in the free atom, so its count is mixed in from other states, and its weight in the filled states depends much on the projection.", "The values leave out spin–orbit coupling.", "The remaining notes are on the crystal's structure and ground state.", "Nearly all the compounds of Ra from which the hull is built are copies of like elements' compounds, so a missing competing phase is likelier than usual.", "r²SCAN+rVV10 puts Cu's and Ag's filled d levels too high, so such a compound's gap is typically 0.6 to 1.1 eV too narrow, and can close."], "structure": {"cell": {"a": 14.063, "b": 4.364, "c": 11.252, "beta": 93.09}, "sites": [["Ag", "2a", 0, 0, 0], ["Ag", "4i", 0.0265, 0, 0.2517], ["Ag", "4i", 0.3638, 0, 0.0327], ["Ra", "4i", 0.2464, 0, 0.719], ["Ac", "2d", 0, 0.5, 0.5], ["S", "4i", 0.1365, 0, 0.4449], ["S", "4i", 0.16, 0, 0.0893], ["S", "4i", 0.4241, 0, 0.2497]], "relaxed_in": "r²SCAN+rVV10", "starting_structure": "a guess, made by putting other elements into another crystal's structure, with its cell estimated from like compounds, by learned potentials and a fit to DFT's volumes"}, "values": {"filled_shells": {"Ag 4d": {"electrons_per_atom": 9.8, "centre_eV": -3.56, "lower_mark_eV": -4.8, "upper_mark_eV": -1.7}, "Ac 6d": {"electrons_per_atom": 2.0, "centre_eV": null, "lower_mark_eV": null, "upper_mark_eV": -1.4}, "Ac 5f": {"electrons_per_atom": 0.5, "centre_eV": -2.42, "lower_mark_eV": -8.7, "upper_mark_eV": -0.7}, "S 3p": {"electrons_per_atom": 5.0, "centre_eV": -2.46, "lower_mark_eV": -4.8, "upper_mark_eV": -0.7}}, "shares_within_0.3_eV_of_the_valence_band_top_percent": {"S 3p": 64, "Ag 4d": 29, "Ra 6d": 2, "Ac 6d": 1, "Ac 5f": 1, "the rest": 3}, "shares_within_0.3_eV_of_the_conduction_band_bottom_percent": {"Ac 6d": 34, "Ra 6d": 24, "S 3p": 10, "Ag 4d": 4, "the rest": 29}, "shares_of_the_highest_filled_state_percent": {"S 3p": 66, "Ag 4d": 29, "Ac 5f": 1, "Ra 6d": 1, "the rest": 2}, "shares_of_the_lowest_empty_state_percent": {"S 3p": 11, "Ag 4d": 7, "Ac 6d": 1, "the rest": 80}}, "ground_state": {"method": "r²SCAN+rVV10", "program": "our DFT code", "energy_above_hull_meV_per_atom": 0, "magnetic_order": "none"}, "notes_on_the_results": {"notes": ["Part of Ac 6d lies far down, among the s bands, which pull its lower mark down to −12.4 eV, and can pull its centre too, which comes out at −4.23 eV, so neither is given as a value."]}, "run_times": {"this_property": ["Our DFT code, r²SCAN+rVV10 single point with density of states, 2 runs (14 atoms, 108 k-points, 845-point k-mesh for the density of states): 82 s to 1.7 min each on 16 vCPUs (Intel Xeon).", "Of these, the runs added for the analysis of the shells (methods run: r²SCAN+rVV10) used 22 vCPU-minutes.", "Of these, the runs added for the analysis of the band edges (methods run: r²SCAN+rVV10) used 28 vCPU-minutes.", "A calculation may also rest on runs that weren't added for it."]}}